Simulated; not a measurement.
{"formula": "CmPSe4", "space_group": "P-1", "property": "altermagnetism and spin splitting", "method": {"name": "r²SCAN+rVV10", "program": "dft", "known_error": "Its classing of a given order agreed with a second analysis for all 137 antiferromagnets in our tests, so it is as sure as the calculated order and structure."}, "notes": ["The values leave out spin–orbit coupling.", "The remaining notes are on the crystal's structure and ground state.", "Nearly all the compounds of Cm from which the hull is built are copies of like elements' compounds, so a missing competing phase is likelier than usual.", "The gap in r²SCAN+rVV10 is typically 20 to 30% too narrow, by our tests.", "r²SCAN+rVV10 can choose the wrong magnetic order, or give one to a crystal that really has none."], "structure": {"cell": {"a": 6.857, "b": 6.722, "c": 7.219, "alpha": 87.32, "beta": 86.64, "gamma": 84.91}, "sites": [["Cm", "2i", 0.2166, 0.2085, 0.0642], ["P", "2i", 0.2411, 0.6985, 0.2085], ["Se", "2i", 0.0216, 0.0911, 0.7333], ["Se", "2i", 0.2364, 0.6263, 0.9097], ["Se", "2i", 0.2561, 0.4339, 0.3906], ["Se", "2i", 0.4828, 0.8898, 0.2487]], "relaxed_in": "r²SCAN+rVV10", "starting_structure": "a guess, made by putting other elements into another crystal's structure, with its cell estimated from like compounds, by learned potentials and a fit to DFT's volumes"}, "values": {"is_altermagnet": false, "largest_spin_moment_within_a_sphere_μB": 6.76}, "ground_state": {"method": "r²SCAN+rVV10", "program": "dft", "energy_above_hull_meV_per_atom": 0, "magnetic_order": "antiferromagnetic"}, "notes_on_the_results": {"notes": ["In the calculated order, spins are opposed in all of the Cm–Cm pairs at 4.42 Å and in all at 4.66 Å. The real crystal's pattern can be another.", "It isn't an altermagnet, since an inversion takes one spin's atoms to the other's, which makes the two spins' bands the same at every k-point. None of the orders that were searched is one."]}}